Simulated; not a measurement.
{"property": "nucleation of a metal on a surface: a small cluster, flat against heaped", "metal": "Mg", "atoms": 4, "substrate": "bare C54-TiSi₂(001)", "series": ["Mg clusters on bare C54-TiSi₂(001), by the number of atoms", "Clusters of 4 atoms on bare C54-TiSi₂(001), by the metal", "Clusters of 4 Mg atoms, by the substrate"], "slab": "The slab was cut from the bulk crystal, with 4 atomic layers. The lowest 2 are held at the bulk's places. Its cell has 96 atoms. This four-layer slab takes a slight (2×1) distortion, which is calculated and not a measured one. This clean face is only metastable. ", "method": "Plane-wave PAW DFT, with a dipole correction, a 3×3 k-mesh and 0.15 eV of Gaussian smearing, from which the energies are extrapolated to none. r²SCAN+rVV10 (cutoff 450 eV) chose the structures. RPBE (420 eV) and PBEsol (420 eV) relaxed those again wherever they give a value, with no wider search. All are on r²SCAN+rVV10's lattice. In the DFT code each final energy had a search for lower electronic states with collinear spins, which doesn't try every magnetic order. There is no spin–orbit, zero-point or thermal term, and no vibrations were calculated. The free atom is in each method's lowest state, which needn't be the real atom's.", "search": "The learned potentials PET-MAD-S v1.6.0 and PET-OMat-S v1.0.0 (with D3) and a third one relaxed 466 random, grown and altered starts, and any that split or came within 4.3 Å of its periodic image was dropped. r²SCAN+rVV10 at 450 eV on a 2×2 k-mesh shifted off Γ began to relax 22 of their low structures, and went on with 9, of which 4 had the full settings. A potential also chose some of the relaxations' steps, but every structure here ends on DFT's own forces (at most 0.06 eV/Å, or 0.08 in the other relaxed methods).", "definitions": "A cluster is heaped if an atom sits on top of others, or stands over 1.2 Å above one and clearly further from the slab, so an upright one counts. Any other is called flat, and can be tilted, puckered or even three-dimensional. Either may be a saddle. One under which a bond of the slab has parted counts apart, as reacted. Reactions, alloying and defects weren't searched for. But for their difference, the energies are of the lower of flat and heaped, and a positive binding is a gain.", "known_errors": "This method missed our own marks against measurements. In r²SCAN+rVV10, dimers' binding on metals had a median error of 47% (0.09 eV; always guessing the measured median gives 34%), too strong in 6 of 14, with the right sign in 10 of 11 changes over 0.1 eV. Lone atoms' binding, nearly all on metals, had a median error of 26% (0.53 eV; always guessing the measured median gives 15%), too strong in 21 of 26, with the right sign in 48 of 62 changes over 0.1 eV. Whether the flat cluster of six is the lower gave the observed wetting in 50 of 59 pairs, and wrongly said 'wets' in 9 and 'does not wet' in 0, while guessing that metals alone are wetted gets 50. No nitride, silica or passivated face was among these. A search of twice the effort from another seed, on 25 random pairs of this sort, ended over 0.1 eV lower for 8 of 129 structures and as much higher for 1 (by at most 1.2 eV, or 11% of that one's binding against free atoms). It found 6 forms that the first hadn't, and missed 3. With a denser mesh (and a metal one layer thicker) or a wider sheet, the binding per atom of 12 clusters of four against free atoms moved by at most 0.09 eV (2%). Heaped less flat moved by at most 0.11 eV (10% of its mean size), but for one case whose new search missed the lowest heap, by 2.0 eV.", "doubts": ["Some of these results are doubtful; see the notes after them."], "energies_eV": {"heaped less flat, for the whole cluster (positive if flat is lower)": {"r²SCAN+rVV10": 1.07, "RPBE": 0.73, "PBEsol": 1.01}, "binding per atom, against lone adatoms": {"r²SCAN+rVV10": 0.44, "RPBE": 0.45, "PBEsol": 0.45}, "binding of the last atom, against a lone adatom": {"r²SCAN+rVV10": 0.58, "RPBE": 0.57, "PBEsol": 0.57}, "energy per atom over the bulk metal": {"r²SCAN+rVV10": 0.13, "RPBE": 0.19, "PBEsol": 0.09}, "binding per atom, against free atoms": {"r²SCAN+rVV10": 1.68, "RPBE": 1.14, "PBEsol": 1.63}, "binding against two clusters, of 2 and 2 atoms": {"r²SCAN+rVV10": 0.9, "RPBE": 0.9, "PBEsol": 0.85}}, "agreement_on_the_sign": {"heaped less flat, for the whole cluster (positive if flat is lower)": "all 3 methods agree", "binding per atom, against lone adatoms": "all 3 methods agree"}, "reacted_over_the_lowest_intact_in_r²SCAN+rVV10_eV": -0.32, "structures_in_r²SCAN+rVV10": {"surface_cell_ang": [[12.55, 0.0], [-1.76, 12.49]], "flat": {"shape": "planar", "raised_atoms": 0, "distances_between_neighbours_ang": [2.93, 2.93, 3.13, 3.13, 3.77], "each_atom's_nearest_in_the_slab_ang": ["Si 2.64, Si 2.76, Ti 2.99", "Si 2.73, Si 2.87, Ti 2.97", "Si 2.64, Si 2.76, Ti 2.99", "Si 2.73, Si 2.87, Ti 2.97"], "heights_over_the_clean_slab's_highest_atom_but_H_ang": [2.22, 2.2, 2.22, 2.2], "largest_move_of_a_slab_atom_but_H_ang": 0.17, "bader_charge_e": 3.74, "atoms'_Hirshfeld_moments_muB": [0.0, 0.0, 0.0, 0.0], "moment_of_the_cell_muB": 0.0, "work_function_eV": 3.57, "binding_within_the_cluster_lifted_off_and_frozen_eV": 0.51, "binding_of_that_frozen_cluster_to_the_slab_eV": 6.22, "distance_to_its_periodic_image_ang": 9.0, "atoms_from_its_middle_ang": ["Mg 1.97 1.33 0.01", "Mg 1.16 -1.49 -0.01", "Mg -1.97 -1.33 0.01", "Mg -1.15 1.49 -0.01"], "nearest_slab_atoms_ang": ["Si 3.22 2.00 -2.21", "Si -3.23 -2.00 -2.21", "Si 1.30 -0.01 -2.30", "Si -1.31 0.01 -2.30", "Si 2.21 -3.04 -2.19", "Si -2.21 3.04 -2.19", "Ti 0.46 2.49 -2.29", "Ti -0.46 -2.48 -2.29"]}, "heaped": {"shape": "three-dimensional", "raised_atoms": 1, "distances_between_neighbours_ang": [2.92, 3.01, 3.01, 3.03, 3.04, 3.06], "each_atom's_nearest_in_the_slab_ang": ["Si 2.63, Si 2.77", "Si 4.63", "Si 2.58, Si 2.81", "Si 2.57, Si 2.78"], "heights_over_the_clean_slab's_highest_atom_but_H_ang": [2.23, 4.7, 2.29, 2.25], "largest_move_of_a_slab_atom_but_H_ang": 0.18, "bader_charge_e": 2.64, "atoms'_Hirshfeld_moments_muB": [0.0, 0.0, 0.0, 0.0], "moment_of_the_cell_muB": 0.0, "work_function_eV": 3.54, "binding_within_the_cluster_lifted_off_and_frozen_eV": 1.76, "binding_of_that_frozen_cluster_to_the_slab_eV": 3.91, "distance_to_its_periodic_image_ang": 9.8, "atoms_from_its_middle_ang": ["Mg 0.57 -1.59 -0.64", "Mg 0.05 -0.13 1.83", "Mg -1.73 0.35 -0.58", "Mg 1.11 1.37 -0.61"], "nearest_slab_atoms_ang": ["Si 1.94 2.11 -2.94", "Si -2.62 0.34 -3.00", "Si 1.02 -2.92 -2.86", "Si -0.02 0.06 -2.79", "Ti -0.89 2.53 -2.86", "Ti -1.69 -2.20 -2.86", "Ti 2.73 -0.56 -2.88"]}, "reacted": {"shape": "planar", "distances_between_neighbours_ang": [2.86, 3.14, 3.48, 3.58, 3.85], "each_atom's_nearest_in_the_slab_ang": ["Si 2.64, Si 2.75, Ti 2.95", "Si 2.62, Si 2.72", "Si 2.56, Si 2.66, Si 2.74, Ti 2.95", "Si 2.65, Si 2.70, Ti 2.75, Si 2.94"], "heights_over_the_clean_slab's_highest_atom_but_H_ang": [2.13, 2.22, 1.11, 1.99], "slab_bonds_parted": {"Si–Si": 4, "Si–Ti": 2}, "largest_move_of_a_slab_atom_but_H_ang": 1.61, "bader_charge_e": 4.41, "atoms'_Hirshfeld_moments_muB": [0.0, 0.0, 0.0, 0.0], "moment_of_the_cell_muB": 0.0, "work_function_eV": 3.53, "distance_to_its_periodic_image_ang": 7.7, "atoms_from_its_middle_ang": ["Mg 0.34 1.43 0.27", "Mg -2.51 1.14 0.36", "Mg 2.58 -0.51 -0.75", "Mg -0.40 -2.07 0.12"], "nearest_slab_atoms_ang": ["Si 1.33 -2.17 -2.26", "Si -3.14 -0.01 -1.91", "Si 1.87 1.81 -1.85", "Si 1.07 -4.06 -0.82", "Si -2.15 -2.49 -1.89", "Si -1.29 2.31 -1.77", "Si 5.00 -1.20 -1.85", "Ti -0.42 -0.30 -1.99", "Ti 4.50 1.38 -1.94", "Ti -3.94 2.61 -1.91"]}}, "lone_adatom": {"binding_against_the_free_atom_eV": {"r²SCAN+rVV10": 1.24, "RPBE": 0.7, "PBEsol": 1.18}, "in_r²SCAN+rVV10": {"each_atom's_nearest_in_the_slab_ang": ["Si 2.68, Si 2.68"], "heights_over_the_clean_slab's_highest_atom_but_H_ang": [2.08], "largest_move_of_a_slab_atom_but_H_ang": 0.16, "bader_charge_e": 0.82, "atoms'_Hirshfeld_moments_muB": [0.1], "moment_of_the_cell_muB": 0.8, "work_function_eV": 3.72}}, "free_atom's_unpaired_electrons": {"r²SCAN+rVV10": 0.0, "RPBE": 0.0, "PBEsol": 0.0}, "bulk_metal_cohesive_energy_eV": {"r²SCAN+rVV10": 1.82, "RPBE": 1.33, "PBEsol": 1.72}, "clean_slab_in_r²SCAN+rVV10": {"work_function_eV": 3.84}, "other_runs": "Those of the lone adatom, the clean slab and the other references are in this pair's record of two atoms, and each smaller cluster's in its own.", "notes_on_the_results": {"doubts": ["With 1, 2, 3 and 4 Mg a reacted structure lies lower in r²SCAN+rVV10, so the intact ones that the energies use are only metastable."]}, "run_times": ["relaxations with a learned potential, and not DFT, 5 runs (100 atoms): 1 to 20 s each on one shared H100.", "search for a cluster's structures on the learned potential PET-MAD-S v1.6.0 (100 atoms): 606 s on 8 vCPUs (AMD EPYC).", "search for a cluster's structures on the learned potential PET-OMat-S v1.0.0 (100 atoms): 470 s on 8 vCPUs (AMD EPYC).", "r²SCAN+rVV10 points of a first look at a cluster, in the DFT code, 10 runs (100 atoms): 10 to 16 s each on one H100.", "r²SCAN+rVV10 points of a first look at a cluster (first steps chosen on PET-OMat-S v1.0.0, corrected to them), in the DFT code, 6 runs (100 atoms): 17 to 20 s each on one H100.", "r²SCAN+rVV10 points of a first look at a cluster (first steps chosen on PET-MAD-S v1.6.0, corrected to them), in the DFT code, 6 runs (100 atoms): 19 to 25 s each on one H100.", "r²SCAN+rVV10 points that relax a cluster (first steps chosen on PET-OMat-S v1.0.0, corrected to them), in the DFT code, 2 runs (100 atoms): 16 to 29 s each on one H100.", "r²SCAN+rVV10 points that relax a cluster (first steps chosen on PET-MAD-S v1.6.0, corrected to them), in the DFT code, 2 runs (100 atoms): 15 to 19 s each on one H100.", "r²SCAN+rVV10 points that relax a cluster, in the DFT code (100 atoms): 11 s on one H100.", "r²SCAN+rVV10 points that relax a cluster, with the search for lower states (first steps chosen on PET-OMat-S v1.0.0, corrected to them), in the DFT code (100 atoms): 48 s on one H100.", "r²SCAN+rVV10 points that relax a cluster, with the search for lower states, in the DFT code, 3 runs (100 atoms): 44 to 79 s each on one H100.", "RPBE points that relax a cluster, with the search for lower states (first steps chosen on PET-OMat-S v1.0.0, corrected to them), in the DFT code (100 atoms): 41 s on one H100.", "PBEsol points that relax a cluster, with the search for lower states (first steps chosen on PET-OMat-S v1.0.0, corrected to them), in the DFT code (100 atoms): 27 s on one H100.", "r²SCAN+rVV10 single points of a cluster lifted off its slab, with the search for lower states, in the DFT code, 2 runs (4 atoms): 10 s each on one H100.", "RPBE points that relax a cluster, with the search for lower states, in the DFT code (100 atoms): 25 s on one H100.", "PBEsol points that relax a cluster, with the search for lower states, in the DFT code (100 atoms): 23 s on one H100."]}